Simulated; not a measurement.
{"material": "amorphous Al₄₂Si₄₀Ta₁₈ oxynitride with 21% N", "family": "silicate, aluminate and oxynitride glasses", "design": {"Al": 42, "Mg": 0, "Sr": 0, "La": 0, "Y": 0, "Sc": 0, "Ta": 18, "Ti": 0, "nitrogen": 21}, "nominal_atomic_percent": {"Al": 15.55, "Si": 14.81, "Ta": 6.66, "O": 49.76, "N": 13.23}, "method": "One small cell of this glass, which a learned potential quenched from the melt. r²SCAN in the DFT code relaxed the atoms without spin, in a cell whose volume the potential had set, and HSE06 was run on the result. A gap lies between a cell's highest filled and lowest empty levels at Γ, so tail and defect states count. The formation energy is from the elements' crystals and O₂ and N₂ molecules, with no correction. The quench is many orders of magnitude faster than any real melt's, and the glass has no hydrogen or pores, so a deposited film may be denser or lighter. This composition may crystallise, unmix or lose nitrogen when it is really melted.", "check_against_measurements": "None of these values has been checked against measurements.", "atoms_in_the_cell": {"Al": 12, "N": 11, "O": 38, "Si": 12, "Ta": 5}, "shows_crystalline_order": false, "formation_energy_ev_per_atom": -2.501, "r2scan_gap_ev": 2.868, "hse06_gap_ev": 3.845, "relaxation": {"converged": true, "steps": 9, "energy_change_ev": -0.232, "largest_force_left_ev_per_angstrom": 0.038}, "structure_from_the_learned_potential": {"cubic_cell_side_angstrom": 10.105, "positions_angstrom": {"Al": [[0.043, 9.369, 3.628], [0.367, 5.996, 5.938], [3.355, 9.019, 1.13], [2.212, 4.488, 1.437], [0.797, 5.608, 9.031], [3.958, 5.266, 8.992], [1.631, 8.076, 8.577], [4.712, 7.558, 6.5], [6.402, 5.454, 1.248], [0.638, 2.729, 5.949], [4.852, 7.678, 9.472], [7.609, 7.773, 7.541]], "N": [[2.193, 2.137, 6.79], [7.201, 0.556, 6.598], [7.218, 8.27, 3.029], [9.875, 4.27, 6.415], [1.125, 1.79, 9.386], [4.17, 6.691, 4.974], [5.217, 9.162, 0.646], [5.575, 0.254, 4.372], [8.785, 6.429, 5.212], [0.867, 2.874, 1.518], [6.528, 7.982, 5.981]], "O": [[1.609, 8.854, 4.226], [9.922, 1.256, 6.931], [0.78, 5.564, 1.746], [3.977, 3.558, 5.295], [1.499, 6.244, 4.645], [2.647, 0.487, 1.209], [6.073, 5.648, 3.034], [7.771, 6.538, 1.009], [5.102, 5.987, 0.122], [3.252, 3.111, 0.83], [8.961, 8.861, 7.524], [6.456, 5.033, 5.411], [7.894, 6.071, 7.881], [1.546, 9.625, 7.885], [0.496, 7.283, 9.846], [10.049, 0.603, 2.578], [3.309, 5.197, 2.8], [2.114, 7.75, 1.832], [3.968, 4.005, 7.882], [2.377, 5.292, 9.795], [9.892, 4.265, 9.368], [9.69, 8.023, 2.18], [7.276, 3.152, 7.543], [4.382, 6.706, 7.971], [6.419, 8.375, 8.736], [4.094, 8.624, 2.803], [0.609, 2.539, 4.256], [6.539, 0.995, 9.127], [8.522, 2.758, 2.777], [9.149, 9.654, 4.996], [7.933, 9.209, 0.539], [4.989, 1.842, 7.098], [1.111, 6.6, 7.54], [6.602, 1.154, 1.833], [4.522, 9.279, 6.662], [8.59, 2.184, 0.27], [6.656, 3.762, 1.134], [3.096, 8.191, 9.612]], "Si": [[8.091, 7.98, 1.602], [10.065, 2.183, 2.851], [10.039, 2.838, 10.084], [3.737, 2.852, 6.801], [6.559, 9.644, 9.835], [7.521, 2.472, 1.499], [2.171, 1.912, 0.698], [5.896, 9.733, 5.875], [0.713, 7.092, 1.361], [8.838, 0.006, 6.494], [6.509, 1.706, 7.64], [1.334, 1.098, 7.836]], "Ta": [[4.594, 4.995, 4.221], [8.009, 4.693, 6.651], [5.84, 9.679, 2.705], [7.144, 6.83, 4.491], [2.679, 7.411, 3.793]]}}, "structure_relaxed_by_dft": {"cubic_cell_side_angstrom": 10.105, "positions_angstrom": {"Al": [[0.038, 9.439, 3.618], [0.373, 6.001, 5.935], [3.383, 9.024, 1.118], [2.187, 4.445, 1.446], [0.819, 5.595, 9.05], [3.97, 5.237, 9.035], [1.618, 8.092, 8.597], [4.731, 7.505, 6.496], [6.406, 5.445, 1.247], [0.636, 2.731, 5.923], [4.856, 7.677, 9.467], [7.631, 7.759, 7.535]], "N": [[2.19, 2.152, 6.777], [7.198, 0.501, 6.609], [7.189, 8.282, 3.049], [9.857, 4.281, 6.374], [1.135, 1.784, 9.375], [4.15, 6.709, 4.938], [5.213, 9.119, 0.632], [5.616, 0.237, 4.39], [8.787, 6.441, 5.247], [0.86, 2.874, 1.498], [6.541, 7.949, 5.995]], "O": [[1.643, 9.015, 4.22], [9.924, 1.248, 6.928], [0.768, 5.551, 1.786], [4.004, 3.611, 5.327], [1.484, 6.393, 4.655], [2.626, 0.462, 1.197], [6.078, 5.626, 3.026], [7.774, 6.542, 1.03], [5.098, 5.999, 0.148], [3.255, 3.081, 0.857], [8.998, 8.83, 7.509], [6.462, 5.071, 5.422], [7.905, 6.048, 7.889], [1.592, 9.632, 7.869], [0.505, 7.264, 9.874], [9.982, 0.636, 2.552], [3.305, 5.117, 2.812], [2.096, 7.755, 1.865], [3.967, 3.969, 7.928], [2.38, 5.271, 9.829], [9.9, 4.257, 9.341], [9.681, 8.024, 2.198], [7.282, 3.109, 7.502], [4.39, 6.679, 7.979], [6.437, 8.358, 8.723], [4.087, 8.677, 2.84], [0.6, 2.541, 4.235], [6.522, 0.971, 9.115], [8.506, 2.827, 2.744], [9.168, 9.652, 5.0], [7.935, 9.21, 0.537], [4.982, 1.819, 7.086], [1.116, 6.596, 7.559], [6.635, 1.164, 1.818], [4.512, 9.232, 6.645], [8.591, 2.19, 0.241], [6.637, 3.756, 1.072], [3.087, 8.167, 9.619]], "Si": [[8.068, 7.996, 1.618], [10.03, 2.222, 2.829], [10.048, 2.825, 10.066], [3.747, 2.86, 6.8], [6.545, 9.623, 9.84], [7.523, 2.488, 1.466], [2.163, 1.897, 0.705], [5.894, 9.686, 5.88], [0.698, 7.068, 1.391], [8.846, 10.091, 6.496], [6.5, 1.668, 7.63], [1.335, 1.1, 7.823]], "Ta": [[4.573, 5.022, 4.192], [7.992, 4.674, 6.658], [5.852, 9.713, 2.718], [7.166, 6.811, 4.504], [2.664, 7.564, 3.785]]}}, "run_times": ["a learned potential's quench at 7 K/ps in LAMMPS, 4 melts to a run, 4 runs (400 to 402 atoms): 4,178 to 4,862 s each on 4 vCPUs (AMD EPYC).", "a learned potential's quench of 6 small cells in LAMMPS (84 atoms): 255 s on 4 vCPUs (AMD EPYC).", "r²SCAN relaxation, 6 runs (78 to 84 atoms): 41 to 93 s each on 16 vCPUs (Intel Xeon).", "r²SCAN single point, 6 runs (78 to 84 atoms): 8 to 22 s each on 16 vCPUs (AMD EPYC, Intel Xeon).", "HSE06 single point, 6 runs (78 to 84 atoms): 13 to 45 s each on 16 vCPUs (AMD EPYC, Intel Xeon)."]}